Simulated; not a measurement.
{"material": "P-3m1 GeSb₄Te₇(0001) on I4₁/amd TiO₂(101)", "family": "junctions of semiconductors and insulators", "design": {"substrate": "TiO2 I4_1/amd", "film": "GeSb4Te7", "fit": 1}, "method": "Our DFT code. r²SCAN+rVV10 with PAW at 480 eV and a dipole correction, on two stoichiometric slabs that meet at one interface, in vacuum. A metal's slab is about 12 Å thick, and another's about 18 to 22 Å, or less in the densest crystals. The learned potential PET-MAD, with D3, thins the strained film, relaxes each slab's far face, and searches the placings of a few stored endings. It moves a magnetic metal, and some other magnets, only as a whole, and those thin as a usual metal does. For up to three pairs of endings, DFT then relaxes up to 6 Å on each side of the interface, with the rest of the film rigid, and the same atoms of each slab alone. The values are those of the pair with the highest work of separation less the cost of its two cuts, which is the potential's less what the bare slabs gain in DFT. Band edges are the unstrained bulk crystals' in HSE06, plus spin–orbit shifts from r²SCAN in VASP where an element is as heavy as Cu (in a magnet, only with Se, Br, Te or I). They are lined up by the atoms' potentials in each slab's middle, and followed to the interface along any field there. Where a metal's carriers enter r²SCAN's own bands, they are read just behind the relaxed atoms. The crystals were relaxed once beforehand in VASP's r²SCAN+rVV10, and PET-MAD ranked their faces.", "check_against_measurements": {"summary": "The valence offsets were compared with published measurements on 103 pairs, whatever face was measured, and the conduction offsets on 40, many of them derived from measured gaps. They were 0.91 and 0.93 eV off (root mean square). Half of the valence offsets were within 0.38 eV, but 19 missed by over 1 eV, and the worst by 3.9 eV. Sorted afterwards, those with a face that is said to be made neutral by a partly filled plane, or with a warning of a field, did no better than predicting no change, and those with a gap of over 6 eV were about 1.2 eV off. The work and the dipole are unchecked. About a fifth of the library was added after this comparison: most of its magnets, ordered alloys and semimetals, every crystal of over 24 atoms, and those with Pr, Nd or a noble gas.", "properties": {"valence offset": {"bar": "missed, with a mean error in a change of 0.92 eV, against a bar of 0.35 and 1.76 for predicting no change", "least_change_taken_as_resolved": "0.95 eV"}, "conduction offset": {"bar": "missed, with a mean error in a change of 0.70 eV, against a bar of 0.35 and 1.42 for predicting no change", "least_change_taken_as_resolved": "0.95 eV"}}}, "known_limit": "Our DFT code often warns that a k-mesh, which is shifted off Γ, lacks the crystal's symmetry. For 107 bulk crystals with that warning, the HSE06 gaps were within 0.1 eV of VASP's. Its effect on the slabs is untested.", "no_result": "The band edges of bulk GeSb₄Te₇ couldn't be calculated, so no DFT was run on the interface. The electrons did not reach self-consistency.", "run_times": ["r²SCAN+rVV10 potentials and edges of a bulk crystal in our DFT code, 2 runs (6 to 12 atoms): 7 to 17 s each on 16 vCPUs (AMD EPYC, Intel Xeon).", "HSE06 band edges of a bulk crystal in our DFT code, 2 runs (6 to 12 atoms): 8 to 36 s each on 16 vCPUs (AMD EPYC).", "a step, with no result: 393 s on 16 vCPUs (AMD EPYC).", "structure search with the learned potential PET-MAD and D3 (204 atoms): 360 s on 16 vCPUs (AMD EPYC)."]}